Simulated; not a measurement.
{"formula": "Cs5Re2N6", "space_group": "C2/c", "property": "Bader charges", "method": {"name": "r²SCAN+rVV10, with Bader's analysis of the density", "program": "our DFT code", "known_error": "In our tests on over 100 crystals, our DFT code's and VASP's mean charges of an element differed by 0.01 e in the median, and by about 0.3 e at most, in perchlorates, where our DFT code's match a calculation with all the electrons."}, "notes": ["A Bader charge is not an oxidation state: in a salt it's usually smaller, and in an alloy it also counts how the atoms share the space.", "Our own script averages the atoms' charges, and gives any maximum of the density on a bond between two like atoms of a non-metal or metalloid to those atoms.", "The values leave out spin–orbit coupling.", "The remaining notes are on the crystal's structure and ground state.", "r²SCAN+rVV10 can choose the wrong magnetic order, or give one to a crystal that really has none."], "caution": "The crystal's structure or ground state is in some doubt; see the notes after the results.", "values": {"mean_charges_e": {"Cs": 0.8, "Re": 2.03, "N": -1.34}, "mean_basin_volumes_Å3": {"Cs": 35.3, "Re": 14.6, "N": 19.5}}, "structure": {"cell": {"a": 11.991, "b": 6.611, "c": 16.515, "beta": 99.47}, "sites": [["Cs", "4e", 0, -0.0213, 0.25], ["Cs", "8f", 0.0606, 0.2371, 0.9779], ["Cs", "8f", 0.1637, 0.5799, 0.6956], ["Re", "8f", 0.2237, 0.3251, 0.4215], ["N", "8f", 0.0853, 0.3404, 0.3649], ["N", "8f", 0.1754, 0.0835, 0.6365], ["N", "8f", 0.262, 0.0596, 0.469]], "relaxed_in": "r²SCAN+rVV10", "starting_structure": "a guess, made by putting other elements into another crystal's structure, and relaxing or resizing it with learned potentials"}, "ground_state": {"method": "r²SCAN+rVV10", "program": "our DFT code", "energy_above_hull_meV_per_atom": 41, "magnetic_order": "ferromagnetic", "kind_of_order_is_decided_in_this_method": false}, "notes_on_the_results": {"notes": ["The remaining notes are on the crystal's structure and ground state.", "The crystal's relaxation moved far from the starting structure.", "The magnetic order is undecided, since a rougher run with opposed spins, which are slight within the atomic spheres, ended near or below parallel spins and wasn't followed up.", "Where a spin is spread over several atoms, as here, the gap in r²SCAN+rVV10 was typically about half of HSE06's in our tests."]}, "run_times": {"this_property": ["Our DFT code, r²SCAN+rVV10 single point with Bader charges (26 atoms, 72 k-points, spin-polarised): 87 s on 16 vCPUs (Intel Xeon)."]}}